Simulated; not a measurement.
{"formula": "Y2PtGa3", "space_group": "Fmmm", "property": "orbital make-up of the electronic states", "method": {"name": "r²SCAN, with Löwdin's projections of the states", "program": "our DFT code", "known_error": "In our tests on 61 crystals, our DFT code and VASP agreed within 0.05 eV on a centre and 1 point on a share nine times in ten, but another choice of orbitals often changes a share by 10 to 60% of itself, and typically moves a centre by 0.1 eV, or by 0.3 for an early metal's d and 0.7 for a metal's p."}, "notes": ["Our DFT code projects the states on free atoms' orbitals, made orthogonal by Löwdin's method, and our own script averages over energy, so counts and shares are approximate.", "A shell's centre is the mean energy of the middle 80% of its filled states, over all its element's atoms, and its marks are the means around their 10% and 90% points. Its count includes its share of the bonds, so a formally empty shell has one too.", "Energies are from the Fermi level, and states are counted down to −12 eV, or −17 for Y 4d, Ga 4s and Ga 4p. A shell may have gaps between its marks, so its centre is a mean and needn't be a level. Weight in a distant band can pull a mark far out, and the centre too.", "Densities of states are of both spins, and are converged to about 5%, except beside narrow peaks and in dips. Those at the Fermi level are averaged over about 0.1 eV, so beside a steep edge they take in its tail.", "The rest of the states lies in shells that aren't named, such as most elements' outer s, or in no orbital, as between the atoms. Most metals' empty p shells aren't projected on, so their neighbours' counts and shares take in part of that weight.", "The d shell of Y is wide enough to take in part of the neighbours' states, so its weight in the filled states and at the Fermi level can be too high.", "These states are calculated without spin–orbit coupling, which would split Pt 5d."], "values": {"filled_shells": {"Y 4d": {"electrons_per_atom": 2.0, "centre_eV": -2.6, "lower_mark_eV": -6.9, "upper_mark_eV": -0.4}, "Pt 5d": {"electrons_per_atom": 8.9, "centre_eV": -3.49, "lower_mark_eV": -4.6, "upper_mark_eV": -2.1}, "Ga 4s": {"electrons_per_atom": 1.1, "centre_eV": -6.95, "lower_mark_eV": -9.1, "upper_mark_eV": -2.6}, "Ga 4p": {"electrons_per_atom": 2.3, "centre_eV": -2.83, "lower_mark_eV": -6.8, "upper_mark_eV": -0.6}}, "states_at_the_fermi_level_per_eV_per_atom": 0.39, "mean_states_per_eV_per_atom_in_ranges_from_the_fermi_level": {"−1.5 to 0 eV": 0.52, "−0.3 to 0 eV": 0.41, "0 to 0.3 eV": 0.42, "0 to 1.5 eV": 0.44}, "shares_at_the_fermi_level_percent": {"Y 4d": 47, "Ga 4p": 38, "Pt 5d": 9, "Ga 4s": 1, "the rest": 5}, "states_at_the_fermi_level_per_eV_per_atom_of_its_element": {"Y 4d": 0.55, "Pt 5d": 0.2, "Ga 4s": 0.008, "Ga 4p": 0.29}}, "structure": {"cell": {"a": 7.346, "b": 8.738, "c": 15.114}, "sites": [["Y", "8f", 0.25, 0.25, 0.25], ["Y", "8g", 0.2394, 0, 0], ["Pt", "8i", 0, 0, 0.1668], ["Ga", "8i", 0, 0, 0.3339], ["Ga", "16m", 0, 0.249, 0.4169]], "relaxed_in": "r²SCAN", "starting_structure": "a guess, made by putting other elements into a known structure and scaling its cell"}, "ground_state": {"method": "r²SCAN", "program": "our DFT code", "energy_above_hull_meV_per_atom": 31, "magnetic_order": "none"}, "notes_on_the_results": {"notes": ["Within 1.5 eV of the Fermi level the density of states, per eV and atom and averaged over about 0.1 eV, is highest (0.59) at −1.20 eV. Within 1.5 eV of the Fermi level it is lowest (0.33) at the upper end of that range."]}, "run_times": {"this_property": ["Our DFT code, r²SCAN single point with density of states (12 atoms, 7×7×7 k-mesh, 13×13×13 k-mesh for the density of states): 74 s on 16 vCPUs (Intel Xeon)."]}}